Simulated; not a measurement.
{"series": "added HX (2.3 per nm², or 1/2 for each (1×1) cell of the unreconstructed face), on bare β-Si₃N₄(10-10)", "what_changes": "the halogen X", "about": "These values are gathered from the members' own records, and the series may have further members that aren't given here. A pair of members is compared in the methods that have both. The methods disagree on it if two put it in opposite orders, each by more than any stated margin, and it's otherwise too close to tell if one is within that margin. Signs are counted likewise. A percentage is null where the mean size is within the margin. Agreement between methods doesn't show that they're right.", "quantities": [{"quantity": "the mean energy of HX(g) → HX(surface, split or whole), in eV", "methods_and_checks": ["r²SCAN+rVV10, on the lowest structures that a search on learned potentials and DFT's relaxations found. A mean or a change counts from the starting surface. RPBE, rev-vdW-DF2 and HSE06 are single points on the r²SCAN+rVV10 structures and lattice, and of those only rev-vdW-DF2 has dispersion. The cell keeps the untreated lattice, so a modified layer can be strained. Energies have no zero-point, thermal or spin–orbit terms, and none is a barrier. These values haven't been checked against measurements."], "members": [{"member": "F", "note": "Back bonds broken in the cell: 3. Added atoms that lie beneath a neighbour, other than H on N, O or a halogen: 0. Still whole: 0 of the 3 HF.", "r²SCAN+rVV10": -4.93, "RPBE": -4.28, "rev-vdW-DF2": -4.58, "HSE06": -4.79}, {"member": "Cl", "note": "Back bonds broken in the cell: 3. Added atoms that lie beneath a neighbour, other than H on N, O or a halogen: 0. Still whole: 0 of the 3 HCl.", "r²SCAN+rVV10": -4.41, "RPBE": -3.78, "rev-vdW-DF2": -4.12, "HSE06": -4.26}, {"member": "Br", "note": "Back bonds broken in the cell: 3. Added atoms that lie beneath a neighbour, other than H on N, O or a halogen: 0. Still whole: 0 of the 3 HBr.", "r²SCAN+rVV10": -4.36, "RPBE": -3.72, "rev-vdW-DF2": -4.08, "HSE06": -4.2}], "agreement": {"margin": 0.03, "all methods": {"on_each_member's_sign": {"agree": 3, "disagree": 0}, "on_each_pair's_order": {"agree": 3, "disagree": 0}}, "RPBE against r²SCAN+rVV10": {"on_each_member's_sign": {"agree": 3, "disagree": 0}, "on_each_pair's_order": {"agree": 3, "disagree": 0}, "mean_difference": 0.64, "mean_absolute_difference_as_percent_of_the_mean_size": 14.0, "mean_absolute_difference_in_changes_between_members_as_percent_of_their_mean_size": 3.5}, "rev-vdW-DF2 against r²SCAN+rVV10": {"on_each_member's_sign": {"agree": 3, "disagree": 0}, "on_each_pair's_order": {"agree": 3, "disagree": 0}, "mean_difference": 0.307, "mean_absolute_difference_as_percent_of_the_mean_size": 6.7, "mean_absolute_difference_in_changes_between_members_as_percent_of_their_mean_size": 12.3}, "HSE06 against r²SCAN+rVV10": {"on_each_member's_sign": {"agree": 3, "disagree": 0}, "on_each_pair's_order": {"agree": 3, "disagree": 0}, "mean_difference": 0.15, "mean_absolute_difference_as_percent_of_the_mean_size": 3.3, "mean_absolute_difference_in_changes_between_members_as_percent_of_their_mean_size": 3.5}}}, {"quantity": "the rise of the vacuum level over the slab's inside, in eV", "methods_and_checks": ["r²SCAN+rVV10, on the lowest structures that a search on learned potentials and DFT's relaxations found. A mean or a change counts from the starting surface. RPBE, rev-vdW-DF2 and HSE06 are single points on the r²SCAN+rVV10 structures and lattice, and of those only rev-vdW-DF2 has dispersion. The cell keeps the untreated lattice, so a modified layer can be strained. Energies have no zero-point, thermal or spin–orbit terms, and none is a barrier. These values haven't been checked against measurements. A rebuilt layer's shift of levels depends on the structure that its search ended in, which all the methods share. In 76 such layers a second search moved it by a mean 22% (0.24 eV) in r²SCAN+rVV10, and by up to 2 eV, with a change of sign. It moved 78 plain overlayers' shifts by a mean 4%, and seven of those by 0.05 to 0.5 eV."], "members": [{"member": "F", "r²SCAN+rVV10": -0.29, "RPBE": -0.25, "rev-vdW-DF2": -0.27, "HSE06": -0.28}, {"member": "Cl", "r²SCAN+rVV10": -0.42, "RPBE": -0.35, "rev-vdW-DF2": -0.41, "HSE06": -0.42}, {"member": "Br", "r²SCAN+rVV10": -0.46, "RPBE": -0.41, "rev-vdW-DF2": -0.48, "HSE06": -0.47}], "agreement": {"margin": 0.03, "all methods": {"on_each_member's_sign": {"agree": 3, "disagree": 0}, "on_each_pair's_order": {"agree": 3, "disagree": 0}}, "RPBE against r²SCAN+rVV10": {"on_each_member's_sign": {"agree": 3, "disagree": 0}, "on_each_pair's_order": {"agree": 3, "disagree": 0}, "mean_difference": 0.0533, "mean_absolute_difference_as_percent_of_the_mean_size": 13.7, "mean_absolute_difference_in_changes_between_members_as_percent_of_their_mean_size": 17.6}, "rev-vdW-DF2 against r²SCAN+rVV10": {"on_each_member's_sign": {"agree": 3, "disagree": 0}, "on_each_pair's_order": {"agree": 3, "disagree": 0}, "mean_difference": 0.00333, "mean_absolute_difference_as_percent_of_the_mean_size": 4.3, "mean_absolute_difference_in_changes_between_members_as_percent_of_their_mean_size": 23.5}, "HSE06 against r²SCAN+rVV10": {"on_each_member's_sign": {"agree": 3, "disagree": 0}, "on_each_pair's_order": {"agree": 3, "disagree": 0}, "mean_difference": 0.0, "mean_absolute_difference_as_percent_of_the_mean_size": 1.7, "mean_absolute_difference_in_changes_between_members_as_percent_of_their_mean_size": 11.8}}}]}